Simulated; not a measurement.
{"material": "I4/mmm NbPd₃(001) on I-4 ZnAl₂Se₄(100)", "family": "metals on semiconductors and insulators", "design": {"substrate": "ZnAl2Se4", "film": "NbPd3", "fit": 1}, "method": "One abrupt interface between two stoichiometric slabs in vacuum, at 0 K, with the film strained to the substrate. Indices are on the axes of each space group's standard setting. Each crystal was relaxed beforehand in r²SCAN+rVV10 in VASP. The learned potential PET-MAD ranked its faces and endings, and with D3 chose the arrangement, and but for magnetic metals and some other magnets set the film's thinning and inner displacements and each slab's far face, which DFT holds as they are. r²SCAN+rVV10 in our DFT code (PAW, 480 eV, dipole correction) relaxed up to 6 Å on each side of the interface, and the same atoms of each slab alone, for up to three pairs of endings. The values are those of the pair with the highest work of separation less the cost of its two cuts, which is the potential's less what the bare slabs gain in DFT. Band edges are those of the unstrained bulk crystals in HSE06, plus any spin–orbit shift from r²SCAN in VASP, lined up by the atoms' potentials in each slab's middle, and followed to the interface along any field there.", "check_against_measurements": {"summary": "The barriers were compared with published measurements on 249 pairs, whatever face was measured and with a pair's two barriers related by its measured gap, and were 0.45 eV off for electrons and 0.53 for holes (root mean square), with the largest misses on wide gaps. Their differences between two substrates under one metal beat predicting none, though for electrons only narrowly without the gaps of over 5 eV, but those between two metals on one substrate didn't: they were 0.44 eV off against 0.38, though 70% of those measured at 0.2 eV or more had the right sign. The works were compared with those of 62 pairs, mostly from liquid drops on ceramics or glass and then raised by 28% (the median by which the solid metals' calculated surface energies exceed their liquids' measured surface tensions), and were 0.76 J/m² too high on average, most of all on nitrides, SiC and diamond, and their differences were worse than predicting none (1.04 against 0.54 J/m²). The dipole is unchecked. Where two metals' barriers were calculated to differ by 0.65 eV or more, the measured difference was typically a third of that, so a ranking of metals is the calculation's, and may not hold in real contacts. The 25 electron barriers that were calculated at 0.6 eV or less, with 1.5 eV or more for holes, were 0.5 eV too low on average. About a fifth of the library was added after this comparison: most of its magnets, ordered alloys and semimetals, every crystal of over 24 atoms, and those with Pr, Nd or a noble gas. Eleven electron barriers with those metals, seven of them Cr's, were then 0.77 eV off, or 0.43 without Cr on BN, which was 2.2 eV too low. Three more were stopped unfinished.", "properties": {"electron barrier": {"bar": "missed, with an error in a change of substrate of 0.63 eV, against a bar of 0.40 and 1.31 for predicting no change", "least_change_taken_as_resolved": "0.65 eV"}, "hole barrier": {"bar": "missed, with an error in a change of substrate of 0.80 eV, against a bar of 0.40 and 1.71 for predicting no change", "least_change_taken_as_resolved": "0.8 eV"}}, "failed": {"a barrier's change between two metals on one substrate": "an error of 0.44 eV, against a bar of 0.40 and 0.38 for predicting no change", "work of separation": "an error in a change of 1.04 J/m², against a bar of 0.45 and 0.54 for predicting no change"}}, "known_limit": "Against measurements of liquid metals on crystals with a gap, this method's works of separation did worse than predicting no change. They are those of ideal, clean faces, and can be many times the measured ones, above all on diamond, SiC and nitrides. Our DFT code often warns that a k-mesh, which is shifted off Γ, lacks the crystal's symmetry. For 107 bulk crystals with that warning, the HSE06 gaps were within 0.1 eV of VASP's. Its effect on the slabs is untested.", "warnings": ["Nothing tests how far the two crystals would react in time, or whether this interface could be grown. Other faces, endings or oxygen contents can give very different values."], "caution": "Some of these results are doubtful; see the notes after them.", "substrate": {"formula": "ZnAl2Se4", "space_group": "I-4", "lattice_lengths_A": [5.543, 5.543, 10.852], "face": "(100)", "cells_in_the_ending": 1, "outer_planes_before_relaxing": "Se₂, ZnAl₂ at 1.5 Å, Se₄ at 2.8 Å (the cut goes through a plane of Se₄, and leaves it partly filled, with Se₂)", "on_the_relaxed_bare_face": "each element's outermost atom lies at a depth of 0.0 Å for Se, 1.3 Å for Al and 1.8 Å for Zn", "hse06_gap_eV": 3.23, "r2scan_rvv10_gap_without_spin_orbit_coupling_eV": 2.89, "spin_orbit_coupling_included": true, "bare_ionisation_energy_eV": 7.28, "bare_electron_affinity_eV": 4.05}, "film": {"formula": "NbPd3", "space_group": "I4/mmm", "lattice_lengths_A": [3.896, 3.896, 7.995], "face": "(001)", "cells_in_the_ending": 1, "outer_planes_before_relaxing": "NbPd, Pd₂ at 2.0 Å", "on_the_relaxed_bare_face": "each element's outermost atom lies at a depth of 0.0 Å for Pd and 0.0 Å for Nb", "note": "The lattice lengths are the unstrained crystal's, and the bare levels the strained film's.", "bare_work_function_eV": 4.81}, "fit": "4 cells of NbPd₃(001) on 1 of ZnAl₂Se₄(100), with [110] along [010], in 60.2 Å² and 97 atoms; the film is strained by +0.6% and −1.5% in the plane and +0.6% along its normal", "values": {"electron_barrier_eV": 1.45, "hole_barrier_eV": 1.78, "work_of_separation_J_per_m2": 1.9, "shortest_distance_across_A": 2.45, "interface_dipole_eV": -0.68}, "standard_errors": {}, "definitions": {"electron_barrier_eV": "The substrate's conduction edge less the Fermi level.", "hole_barrier_eV": "The Fermi level less the substrate's valence edge.", "work_of_separation_J_per_m2": "The energy to part the interface into two relaxed slabs, with the film still strained.", "shortest_distance_across_A": "The shortest distance between an atom of the substrate and one of the film.", "interface_dipole_eV": "How far joining raises the film's levels against the substrate's, from where a common vacuum level puts them."}, "search": ["the learned potential PET-MAD, with D3's dispersion, relaxed 32 placings of 2 pairs of endings, and has a work of separation of 2.01 J/m² for this one", "ZnAl₂Se₄ ends, before relaxing and in one cell of its face, in Se₂, ZnAl₂ at 1.5 Å, Se₄ at 2.8 Å (the cut goes through a plane of Se₄, and leaves it partly filled, with Se₂)", "NbPd₃ ends, before relaxing and in one cell of its face, in NbPd, Pd₂ at 2.0 Å"], "other_endings": ["in the same DFT with NbPd₃ ending in Pd₂, NbPd at 2.0 Å, which ranks 0.55 J/m² behind: electron barrier 1.80 eV, hole barrier 1.43 eV, dipole −1.45 eV and work of separation 1.35 J/m², with a bare work function of 4.40 eV for NbPd₃ and Pd–Se nearest across (its joined cell's furthest atom, of Zn, moved 3.28 Å; less sure, for a rearranged joined cell and the start of a reaction or of mixing)"], "bonding": "shortest distance across 2.45 Å (Pd–Al, the film's atom first); contacts within 1.17 times their covalent radii and 0.7 Å of both atoms' shortest: Pd–Al 5.0 per nm² at 2.45–2.67 Å, Pd–Se 6.6 per nm² at 2.48–2.64 Å, Nb–Se 6.6 per nm² at 2.58–2.63 Å, Pd–Zn 3.3 per nm² at 2.60–2.74 Å, Nb–Zn 3.3 per nm² at 2.84–2.90 Å", "structure": {"cell_A": [[5.543, 0.0, 0.0], [0.0, 10.852, 0.0], [0.0, 0.0, 44.8]], "symbols": "Se Se Zn Al Al Se Se Se Se Zn Al Al Se Se Se Se Zn Al Al Se Se Se Se Zn Al Al Se Se Se Se Zn Al Al Se Se Se Se Zn Al Al Se Se Se Se Zn Al Al Se Se Pd Pd Nb Pd Pd Pd Nb Pd Pd Pd Nb Pd Pd Pd Nb Pd Pd Pd Nb Pd Pd Pd Nb Pd Pd Pd Nb Pd Pd Pd Nb Pd Pd Pd Nb Pd Pd Pd Nb Pd Pd Pd Nb Pd Pd Pd Nb Pd", "substrate_atoms": 49, "positions_from_the_learned_potential_A": [[1.46, 1.28, 7.03], [4.11, 4.14, 7.14], [0.35, 0.46, 8.86], [5.17, 4.98, 8.96], [2.74, 2.65, 8.37], [4.13, 6.88, 9.92], [1.45, 9.42, 9.97], [1.42, 3.95, 10.04], [4.1, 1.47, 10.07], [2.76, 5.45, 11.42], [2.79, 10.84, 11.39], [0.01, 8.15, 11.4], [1.37, 1.41, 12.72], [4.23, 3.99, 12.77], [4.08, 9.42, 12.8], [1.4, 6.86, 12.86], [0.0, 0.0, 14.17], [5.54, 5.43, 14.17], [2.77, 2.71, 14.17], [4.14, 6.86, 15.48], [1.46, 9.42, 15.54], [1.31, 3.99, 15.57], [4.17, 1.43, 15.63], [2.77, 5.43, 16.94], [2.77, 0.0, 16.94], [0.0, 8.14, 16.94], [1.37, 1.43, 18.25], [4.23, 3.99, 18.31], [4.08, 9.42, 18.35], [1.4, 6.86, 18.4], [0.0, 0.0, 19.71], [0.0, 5.43, 19.71], [2.77, 2.71, 19.71], [4.11, 6.82, 21.06], [1.42, 9.35, 21.02], [1.3, 4.0, 21.15], [4.21, 1.43, 21.15], [2.72, 5.41, 22.54], [2.76, 10.81, 22.36], [5.5, 8.15, 22.47], [1.51, 1.36, 23.72], [4.35, 4.26, 23.94], [4.12, 9.5, 23.81], [1.25, 6.92, 24.11], [2.57, 8.64, 25.6], [4.93, 6.02, 25.57], [3.18, 2.4, 24.93], [1.55, 3.78, 26.26], [4.83, 0.92, 26.09], [1.94, 8.96, 37.77], [1.94, 6.25, 37.77], [0.55, 7.61, 35.91], [3.32, 7.61, 35.89], [1.94, 6.25, 33.88], [1.93, 8.96, 33.88], [3.35, 7.6, 31.9], [0.6, 7.62, 31.89], [2.1, 8.97, 29.85], [1.91, 6.28, 29.82], [0.98, 7.9, 27.83], [3.92, 7.35, 27.4], [1.94, 3.54, 37.77], [1.94, 0.82, 37.77], [0.55, 2.18, 35.91], [3.32, 2.18, 35.89], [1.94, 0.82, 33.88], [1.93, 3.53, 33.88], [3.27, 2.16, 31.88], [0.5, 2.17, 31.85], [1.85, 3.55, 29.91], [1.91, 0.8, 29.79], [0.39, 2.21, 28.02], [3.05, 2.03, 27.52], [4.71, 0.82, 37.77], [4.71, 8.96, 37.77], [3.32, 10.32, 35.91], [0.55, 10.32, 35.89], [4.71, 8.96, 33.88], [4.71, 0.82, 33.88], [0.59, 10.33, 31.88], [3.35, 10.31, 31.87], [4.67, 0.79, 29.86], [4.87, 8.94, 29.83], [3.75, 10.11, 27.82], [1.29, 10.49, 27.2], [4.71, 6.25, 37.77], [4.71, 3.54, 37.77], [3.32, 4.89, 35.91], [0.55, 4.89, 35.89], [4.71, 3.53, 33.88], [4.71, 6.25, 33.88], [0.52, 4.9, 31.89], [3.28, 4.88, 31.88], [4.67, 6.28, 29.98], [4.6, 3.54, 29.83], [3.12, 4.87, 28.01], [0.22, 5.23, 27.73]], "relaxed_positions_A": [[1.46, 1.28, 7.03], [4.11, 4.14, 7.14], [0.35, 0.46, 8.86], [5.17, 4.98, 8.96], [2.74, 2.65, 8.37], [4.13, 6.88, 9.92], [1.45, 9.42, 9.97], [1.42, 3.95, 10.04], [4.1, 1.47, 10.07], [2.76, 5.45, 11.42], [2.79, 10.84, 11.39], [0.01, 8.15, 11.4], [1.37, 1.41, 12.72], [4.23, 3.99, 12.77], [4.08, 9.42, 12.8], [1.4, 6.86, 12.86], [0.0, 0.0, 14.17], [5.54, 5.43, 14.17], [2.77, 2.71, 14.17], [4.14, 6.86, 15.48], [1.46, 9.42, 15.54], [1.31, 3.99, 15.57], [4.17, 1.43, 15.63], [2.77, 5.43, 16.94], [2.77, 0.0, 16.94], [0.0, 8.14, 16.94], [1.37, 1.43, 18.25], [4.23, 3.99, 18.31], [4.08, 9.42, 18.35], [1.4, 6.86, 18.4], [0.0, 0.0, 19.71], [0.0, 5.43, 19.71], [2.77, 2.71, 19.71], [4.11, 6.82, 21.05], [1.42, 9.35, 21.01], [1.3, 4.0, 21.15], [4.21, 1.43, 21.15], [2.74, 5.39, 22.55], [2.75, 10.81, 22.36], [5.49, 8.16, 22.47], [1.52, 1.38, 23.72], [4.38, 4.24, 23.95], [4.1, 9.5, 23.81], [1.25, 6.92, 24.1], [2.55, 8.64, 25.61], [4.96, 6.0, 25.57], [3.2, 2.39, 24.97], [1.6, 3.77, 26.29], [4.84, 0.88, 26.13], [1.93, 8.97, 37.76], [1.92, 6.26, 37.76], [0.54, 7.61, 35.9], [3.31, 7.61, 35.89], [1.92, 6.26, 33.87], [1.92, 8.97, 33.87], [3.34, 7.61, 31.92], [0.58, 7.63, 31.9], [2.06, 8.96, 29.89], [1.9, 6.28, 29.89], [1.03, 7.84, 27.87], [3.97, 7.36, 27.38], [1.93, 3.54, 37.76], [1.92, 0.83, 37.76], [0.54, 2.19, 35.9], [3.31, 2.19, 35.89], [1.92, 0.83, 33.87], [1.92, 3.54, 33.87], [3.26, 2.17, 31.88], [0.49, 2.18, 31.83], [1.85, 3.56, 29.88], [1.9, 0.8, 29.81], [0.42, 2.22, 28.04], [3.11, 2.06, 27.62], [4.7, 0.83, 37.76], [4.7, 8.97, 37.76], [3.31, 10.33, 35.9], [0.54, 10.33, 35.89], [4.7, 8.97, 33.87], [4.7, 0.83, 33.87], [0.57, 10.34, 31.89], [3.35, 10.32, 31.87], [4.67, 0.78, 29.83], [4.83, 8.95, 29.86], [3.72, 10.08, 27.84], [1.29, 10.42, 27.27], [4.7, 6.26, 37.76], [4.7, 3.54, 37.76], [3.31, 4.9, 35.9], [0.54, 4.9, 35.89], [4.7, 3.54, 33.87], [4.7, 6.26, 33.87], [0.49, 4.9, 31.9], [3.27, 4.89, 31.88], [4.65, 6.3, 29.97], [4.59, 3.55, 29.84], [3.11, 4.96, 28.01], [0.23, 5.22, 27.75]], "largest_force_eV_per_A": 0.032}, "notes_on_the_results": {"warnings": ["ZnAl₂Se₄'s bare levels, and so the dipole, are those of its partly filled plane, and may be far from a real surface's. So may the line-up, where the crystals hardly bond.", "The joined cell has rearranged, moving an atom of Zn in ZnAl₂Se₄ by 3.4 Å, and another search could end elsewhere.", "The crystals have begun to react or mix, and the values include that. These atoms have lost at least half of their shortest bonds to their own crystal, and are bonded to the other: 1 Se of ZnAl₂Se₄ (from Al to Pd) and 1 Se of ZnAl₂Se₄ (from Zn to Pd)."]}, "run_times": ["structure search with the learned potential PET-MAD and D3 (97 atoms): 222 s on 16 vCPUs (AMD EPYC).", "r²SCAN+rVV10 potentials and edges of a bulk crystal in our DFT code (7 atoms): 7 s on 16 vCPUs (AMD EPYC).", "HSE06 band edges of a bulk crystal in our DFT code (7 atoms): 12 s on 16 vCPUs (AMD EPYC).", "r²SCAN+rVV10 relaxation of a slab in our DFT code, 5 runs (48 to 97 atoms): 31 to 271 s each on 16 vCPUs (AMD EPYC).", "r²SCAN+rVV10 single point of a slab in our DFT code, 5 runs (48 to 97 atoms): 24 to 199 s each on 16 vCPUs (AMD EPYC)."]}